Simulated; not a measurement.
{"property": "ideal shear strength", "host": "GaN", "host_structure": "wurtzite", "load": "shear on (1 0 -1 0) along [-1 2 -1 0]", "guest": "Si on 1 of 8 Ga sites", "cell": "Ga7SiN8", "series": ["The ideal strength of wurtzite GaN in shear on (1 0 -1 0) along [-1 2 -1 0], with a guest on 1 of 8 Ga sites", "The ideal strength of wurtzite GaN in shear on (1 0 -1 0) along [-1 2 -1 0], by its share of Si on Ga sites"], "definition": "The crystal's (1 0 -1 0) planes, whose normal is z, are sheared evenly towards [-1 2 -1 0], which is x, with its atoms and the other five stresses relaxed. The guests form an ordered, neutral superlattice, whether or not so much would dissolve. Its planes of guests can set the peak, so a random solution's strength may be quite different. The ideal strength is the first peak of the true stress against the engineering strain, along a path that keeps the cell's periodicity and the symmetry that the load leaves. It is an upper bound for a crystal with no defects, and real ones usually fail far below it.", "method": "r²SCAN, PBEsol and RPBE each relaxed the crystal and followed its own path, in VASP 6.6.1 (a patched build), in a cell of 16 atoms with 576 k-points and Gaussian smearing of 0.1 eV. All values are from plane waves to 600 eV and the PAW datasets Ga_h, Si and N_GW_new. Stresses were corrected for the basis's Pulay stress. An optimiser of ours relaxed whatever the load's symmetry leaves free, until what was left should change the stress by about 1% or 0.02 GPa, though a point, even the peak, can be some 6% high where the crystal is about to give way. The highest point was then nudged, within that symmetry, and relaxed again more tightly. A fall of under 2% or 0.1 GPa isn't counted as a peak. The peak is the highest calculated point, so its strain can be off by half a step, and its stress can be about 2% low. HSE06 is a single point at r²SCAN's peak, on 18 k-points. Its stress is the slope of its energy along that path, with r²SCAN's change to the finer mesh added, so it only estimates its own peak. The runs had no spin. With no load, the cell was also relaxed from a shake, which found nothing over 0.015 eV lower. It was then relaxed with each unlike bond of the guest pulled open by 1 Å, which found nothing over 0.01 eV lower. The pure host's path, on its own usual k-mesh, was tested near its highest stress, and further back if it was unstable there. The test took the phonons by finite displacements (Phonopy), at the 8 wavevectors of a supercell of 32 atoms with 64 k-points, and long waves in every direction from the elastic constants under that stress. It misses instabilities at other wavevectors, and any that has healed by that strain. Wavevectors are in the conventional cell's reciprocal vectors. Gaps are those on the k-mesh. There is no spin–orbit coupling, zero-point motion or temperature.", "known_errors": "Values of this sort haven't been checked against measurements. In a sample of cases, a finer k-mesh with less smearing moved most peaks by under 1%, but several metals' by up to 7%. Where a curve pauses, the mesh can also decide whether that pause counts as the first peak, and so change the value severalfold. Single points in a second code, our DFT code, on the same structures gave most peak stresses within 2%, and all over 1 GPa within 6%. Where PBEsol's peak was estimated in the same way as HSE06's, as a test, it missed that functional's own by 1% at the median, but by over 10% in a few cases. With free carriers the first slope is less certain than the peak. On the finer mesh with less smearing it rose by 6% with B in Si, though it didn't move with Si in AlN.", "doubts": ["Some of these results are doubtful; see the notes after them."], "peak_stress_GPa": {"r2SCAN": 17.4, "PBEsol": 15.7, "RPBE": 15.3, "HSE06": 17.7}, "agreement": "The methods span 2.4 GPa, or 15% of their mean size.", "strain_at_the_peak_percent": {"r2SCAN": 25.6, "PBEsol": 25.9, "RPBE": 25.6}, "how_the_path_ends": {"r2SCAN, PBEsol and RPBE": "The stress passes through a smooth peak."}, "earlier_instability": "Whether a distortion that the path forbids sets in earlier wasn't tested. In r²SCAN, in the pure host, no tested phonon or long wave is clearly unstable at a strain of 24.5%, where the stress is 98% of its highest.", "pure_host_peak_stress_on_the_same_k_points_GPa": {"r2SCAN": 20.7, "PBEsol": 19.2, "RPBE": 18.6}, "change_from_the_pure_host_percent": {"r2SCAN": -16.1, "PBEsol": -18.4, "RPBE": -17.5}, "agreement_on_the_change": "The methods agree on the sign. They span 2.3 percentage points, or 13% of their mean size.", "unstrained_crystal": {"space_group": "P3m1 (156)", "conventional_cell_to_which_the_indices_refer_as_a_mean_over_the_supercell": {"r2SCAN": {"a_ang": 3.177, "c_ang": 5.195, "gamma": 120.0}, "PBEsol": {"a_ang": 3.175, "c_ang": 5.197, "gamma": 120.0}, "RPBE": {"a_ang": 3.236, "c_ang": 5.287, "gamma": 120.0}}, "volume_that_the_guest_adds_good_to_about_1_r2SCAN_ang3": -1.1, "structure_r2SCAN": {"cell_ang": [[0.0, 5.195, 0.0], [-3.177, 0.0, 5.502], [6.353, 0.0, 0.0]], "atoms_ang": ["Ga 0.019 2.570 1.823", "N 1.588 1.722 0.917", "N 0.141 4.551 1.752", "Ga 4.765 0.038 0.940", "Ga 3.158 2.570 1.823", "N 4.765 2.005 0.912", "N 3.035 4.551 1.752", "Ga -0.020 0.038 3.657", "Ga -1.588 2.570 4.607", "N 0.004 2.005 3.670", "N -1.588 4.551 4.748", "Ga 3.196 0.038 3.657", "Ga 1.588 2.668 4.585", "N 3.172 2.005 3.670", "N 1.588 4.626 4.585", "Si 1.588 -0.062 0.917"]}}, "path_r2SCAN": {"columns": ["strain_percent", "stress_GPa", "energy_meV_per_atom", "volume_change_percent", "strain_along_z_percent", "the_Ga–N_bond_that_stretches_most_ang", "gap_eV"], "rows": ["0.0 | 0.0 | 0.0 | 0.0 | 0.0 | 2.029 | 0.0", "1.4 | 1.16 | 0.6 | 0.0 | 0.0 | 2.035 | 0.0", "3.5 | 2.82 | 3.5 | 0.0 | 0.1 | 2.049 | 0.0", "7.0 | 5.61 | 14.0 | -0.2 | 0.5 | 2.078 | 0.0", "10.5 | 8.44 | 31.3 | -0.3 | 1.0 | 2.112 | 0.0", "14.0 | 11.2 | 55.7 | -0.6 | 1.6 | 2.149 | 0.0", "17.5 | 13.7 | 86.8 | -0.9 | 2.2 | 2.187 | 0.0", "21.0 | 15.8 | 123.6 | -1.2 | 2.9 | 2.228 | 0.0", "24.5 | 17.2 | 164.9 | -1.8 | 3.5 | 2.275 | 0.0", "25.6 | 17.4 | 177.8 | -1.9 | 3.7 | 2.31 | 0.0", "28.0 | 16.9 | 207.8 | -2.4 | 3.9 | 2.423 | 0.0"]}, "path_PBEsol_strain_percent_and_stress_GPa": "0.0 0.0; 1.4 1.14; 3.5 2.83; 7.0 5.5; 10.5 8.09; 14.0 10.5; 17.5 12.7; 21.0 14.5; 24.5 15.6; 25.9 15.7; 28.0 15.4", "path_RPBE_strain_percent_and_stress_GPa": "0.0 0.0; 1.4 1.1; 3.5 2.72; 7.0 5.32; 10.5 7.84; 14.0 10.2; 17.5 12.3; 21.0 14.1; 24.5 15.2; 25.6 15.3; 26.2 15.3; 27.1 15.0; 28.0 14.4", "at_the_highest_stress_r2SCAN": {"space_group": "P1 (1)", "stresses_xx_yy_zz_yz_xz_xy_GPa_tension_positive": [0.0, 0.01, 0.0, -0.01, 17.4, 0.01], "bonds_in_the_cell_with_their_lengths_unstrained_and_here_ang": ["1 Ga–N: 2.03 to 2.31", "1 Ga–N: 2.03 to 2.19", "1 Ga–N: 1.93 to 2.01", "1 Ga–N: 1.93 to 2.00", "1 Ga–N: 1.95 to 2.02", "2 Ga–N: 1.93 to 1.99", "1 Ga–N: 2.00 to 2.06", "17 more sets", "1 Ga–N: 1.95 to 1.91", "1 Ga–N: 2.03 to 1.95", "1 Ga–N: 2.03 to 1.94"], "structure": {"cell_ang": [[-0.074, 5.085, 0.0], [-1.663, 0.078, 5.706], [6.137, 0.0, 0.0]], "atoms_ang": ["Ga 0.332 2.525 1.954", "N 1.784 1.732 0.902", "N 0.328 4.503 1.938", "Ga 4.816 0.021 0.918", "Ga 3.377 2.547 1.921", "N 4.883 1.964 0.882", "N 3.110 4.470 1.767", "Ga 1.069 0.064 3.813", "Ga -0.426 2.592 4.823", "N 1.050 2.012 3.740", "N -0.383 4.537 5.032", "Ga 4.184 0.074 3.731", "Ga 2.662 2.653 4.775", "N 4.134 2.059 3.715", "N 2.621 4.585 4.793", "Si 1.738 -0.036 0.942"]}}, "gaps_there_on_HSE06's_mesh_eV": {"HSE06": 0.0, "r2SCAN": 0.0}, "notes_on_the_results": {"doubts": ["At the highest stress, r²SCAN has a state with moments of up to 0.18 μB that is 0.9 meV an atom lower. On the same structure its stress is about 17.4 GPa, against 17.4 without spin."]}, "run_times": ["r²SCAN relaxation of the crystal, in VASP, 2 runs (4 atoms): 76 to 266 s each on 16 vCPUs (AMD EPYC).", "r²SCAN relaxations of the crystal with its guest, in VASP (16 atoms): 5,718 s on 32 vCPUs (AMD EPYC).", "r²SCAN relaxation of the crystal, in VASP, 2 runs (16 atoms): 3,635 to 12,332 s each on 32 vCPUs (AMD EPYC, Intel Xeon).", "r²SCAN relaxations along the path, in VASP, 10 runs (16 atoms): 1,236 to 3,333 s each on 32 vCPUs (AMD EPYC, Intel Xeon).", "r²SCAN relaxations along the path, in VASP, 5 runs (4 atoms): 1,262 to 1,467 s each on 16 vCPUs (AMD EPYC).", "r²SCAN phonons and stiffness of the unstrained crystal, in VASP (32 atoms): 2,977 s on 32 vCPUs (AMD EPYC).", "r²SCAN phonons and stiffness of the strained crystal, in VASP (32 atoms): 3,511 s on 32 vCPUs (Intel Xeon).", "r²SCAN single point at the peak, and a trial of moments, in VASP (16 atoms): 4,435 s on 32 vCPUs (AMD EPYC).", "HSE06 single point at the peak, in VASP (16 atoms): 1,304 s on 32 vCPUs (AMD EPYC).", "r²SCAN single point at the peak, in VASP (16 atoms): 79 s on 32 vCPUs (AMD EPYC).", "PBEsol relaxation of the crystal, in VASP (16 atoms): 252 s on 32 vCPUs (AMD EPYC).", "PBEsol relaxations along the path, in VASP, 5 runs (16 atoms): 818 to 2,258 s each on 32 vCPUs (AMD EPYC, Intel Xeon).", "PBEsol relaxation of the crystal, in VASP (4 atoms): 56 s on 16 vCPUs (Intel Xeon).", "PBEsol relaxations along the path, in VASP (4 atoms): 1,203 s on 16 vCPUs (AMD EPYC).", "RPBE relaxation of the crystal, in VASP (16 atoms): 433 s on 32 vCPUs (AMD EPYC).", "RPBE relaxations along the path, in VASP, 6 runs (16 atoms): 1,244 to 2,162 s each on 32 vCPUs (AMD EPYC).", "RPBE relaxation of the crystal, in VASP (4 atoms): 56 s on 16 vCPUs (AMD EPYC).", "RPBE relaxations along the path, in VASP (4 atoms): 1,207 s on 16 vCPUs (Intel Xeon)."]}